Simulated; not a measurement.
{"property": "wetting of a surface by a metal: the energies of its first pseudomorphic layers", "metal": "Ru", "substrate": "Nb(110)", "series": ["Whole layers on Nb(110), by the metal", "Whole layers of Ru, by the substrate"], "slab": "The slab was cut from the bulk crystal, and its lowest 2 atoms are held. Its cell has 8 atoms.", "method": "Plane-wave PAW DFT, with a dipole correction, a 17×15 k-mesh and 0.15 eV of Gaussian smearing, from which the energies are extrapolated to none. r²SCAN+rVV10 (cutoff 450 eV) chose the structures. PBEsol (420 eV), rev-vdW-DF2 (420 eV) and RPBE (420 eV) relaxed those again wherever they give a value, with no wider search. Each of these has its own lattice constant. In the DFT code each final energy had a search for lower electronic states with collinear spins, which doesn't try every magnetic order. There is no spin–orbit, zero-point or thermal term, and no vibrations were calculated. The free atom is in each method's lowest state, which needn't be the real atom's.", "search": "Each layer has one atom in the face's smallest cell. It was relaxed from each deep hollow of the best stack so far. Each method then relaxed the best again from a shifted start with no symmetry, while the other places may be saddles. The buried layer began as the first, with its atom and the substrate's top one swapped. The face's smallest cell allows nothing with a longer period, such as a slightly denser or looser layer, a dislocation, a ripple, or an alloy or antiferromagnetic order within a layer, any of which could lie lower. The clean face is unreconstructed too, which favours wetting where the real one reconstructs.", "definitions": "A layer's energy is the best stack's with it less the best without it, for each atom, over the unstrained bulk metal. If the first is negative, a whole layer is lower than large islands on this bare surface, so the metal wets it in equilibrium. If it's positive, this pseudomorphic layer alone doesn't wet.", "known_errors": "This method missed our own mark against measurements. In r²SCAN+rVV10 the first layer's sign gave the observed growth in 29 of 35 pairs, and wrongly said 'wets' in 1 and 'does not wet' in 5, while guessing that metals alone are wetted gets 29. Most of the latter misses are cobalt's. Real growth needn't be in equilibrium, and no nitride or carbide was among those pairs. On twelve of their own faces, metals' layers, which should be zero, were within 0.04 eV of it (about 1% of their cohesive energies). The smallest cell can hold a layer that isn't stable. Growing a stack layer by layer can miss a lower one. ", "layers'_energies_over_the_bulk_metal_eV": {"layer 1": {"r²SCAN+rVV10": 0.09, "PBEsol": 0.17, "rev-vdW-DF2": 0.11, "RPBE": 0.0}, "layer 2": {"r²SCAN+rVV10": 0.81, "PBEsol": 0.78, "rev-vdW-DF2": 0.74, "RPBE": 0.75}, "layer 3": {"r²SCAN+rVV10": 0.42, "PBEsol": 0.44, "rev-vdW-DF2": 0.4, "RPBE": 0.38}}, "agreement_on_the_sign": {"layer 1": "too close to tell, as a value is within 0.04 eV of zero", "layer 2": "all 4 methods agree", "layer 3": "all 4 methods agree"}, "first_layer's_change_of_the_surface_energy_J_per_m2": {"r²SCAN+rVV10": 0.18, "PBEsol": 0.37, "rev-vdW-DF2": 0.24, "RPBE": -0.01}, "first_layer's_binding_against_free_atoms_eV": {"r²SCAN+rVV10": 6.58, "PBEsol": 7.59, "rev-vdW-DF2": 7.05, "RPBE": 5.98}, "first_layer_buried_under_the_substrate's_top_layer_over_lying_on_it_eV": {"r²SCAN+rVV10": -0.14, "PBEsol": -0.16, "rev-vdW-DF2": -0.12, "RPBE": -0.04}, "free_atom's_unpaired_electrons": {"r²SCAN+rVV10": 4.0, "PBEsol": 4.0, "rev-vdW-DF2": 4.0, "RPBE": 4.0}, "bulk_metal_cohesive_energy_eV": {"r²SCAN+rVV10": 6.67, "PBEsol": 7.77, "rev-vdW-DF2": 7.16, "RPBE": 5.98}, "in_r²SCAN+rVV10": {"surface_cell_ang": [[2.852, 0.0], [1.902, 2.689]], "bulk_metal": "hcp, with a = 2.697 Å and c = 4.253 Å", "principal_strains_of_the_layers_percent": {"against its own hcp (0001)": [22.1, -0.3], "against bcc (110) at the same volume per atom": [10.1, 10.1]}, "clean_slab": {"work_function_eV": 4.68}, "with 1 layer": {"neighbours_beneath_from_the_first_layer_up": ["1 Nb at 2.54 Å and 1 Nb at 2.55 Å, and straight above Nb at a depth of 4.31 Å"], "bader_charges_from_the_first_layer_up_e": [-0.53], "Hirshfeld_moments_from_the_first_layer_up_muB": [0.84], "top_layer's_d_band_centre_within_-10_to_8_eV_of_the_Fermi_level_eV": -1.21, "work_function_eV": 4.42, "atoms_ang": ["Nb 0.000 0.000 2.000", "Nb 0.951 1.345 4.329", "Nb 0.001 0.000 6.652", "Nb 0.947 1.342 8.975", "Nb -0.008 -0.005 11.308", "Nb 0.941 1.337 13.632", "Nb -0.012 -0.010 15.948", "Nb 0.939 1.335 18.322", "Ru 1.890 2.680 20.262"]}, "with 2 layers": {"neighbours_beneath_from_the_first_layer_up": ["2 Nb at 2.66 Å and 1 Nb at 3.04 Å", "1 Ru at 2.53 Å and 2 Ru at 2.56 Å"], "top_layer's_other_places_over_this_one_eV": {"2 Ru at 2.58 Å, and straight above Nb at a depth of 4.06 Å": 0.19}, "bader_charges_from_the_first_layer_up_e": [-0.35, -0.07], "Hirshfeld_moments_from_the_first_layer_up_muB": [0.34, 0.92], "top_layer's_d_band_centre_within_-10_to_8_eV_of_the_Fermi_level_eV": -1.25, "work_function_eV": 4.79, "atoms_ang": ["Nb 0.000 0.000 2.000", "Nb 0.951 1.345 4.329", "Nb 0.000 -0.001 6.652", "Nb 0.952 1.342 8.974", "Nb 0.004 -0.006 11.299", "Nb 0.953 1.338 13.630", "Nb -0.012 0.001 15.946", "Nb 0.900 1.372 18.272", "Ru 1.753 2.786 20.358", "Ru 3.209 3.773 22.220"]}, "with 3 layers": {"neighbours_beneath_from_the_first_layer_up": ["2 Nb at 2.64 Å, and straight above Nb at a depth of 4.38 Å", "1 Ru at 2.62 Å and 2 Ru at 2.65 Å", "1 Ru at 2.53 Å and 2 Ru at 2.54 Å, and straight above Ru at a depth of 3.82 Å"], "bader_charges_from_the_first_layer_up_e": [-0.45, 0.06, -0.05], "Hirshfeld_moments_from_the_first_layer_up_muB": [-0.45, 0.15, 0.93], "top_layer's_d_band_centre_within_-10_to_8_eV_of_the_Fermi_level_eV": -1.33, "work_function_eV": 4.6, "atoms_ang": ["Nb 0.000 0.000 2.000", "Nb 0.951 1.345 4.329", "Nb 0.002 0.000 6.651", "Nb 0.957 1.346 8.976", "Nb 0.009 0.003 11.307", "Nb 0.962 1.350 13.627", "Nb 0.012 0.007 15.963", "Nb 0.934 1.373 18.286", "Ru 1.867 2.730 20.345", "Ru 3.320 3.720 22.327", "Ru 6.644 5.404 24.169"]}, "with the buried layer": {"top_atoms_ang": ["Nb 0.956 1.349 13.623", "Nb 0.005 0.005 15.947", "Ru 0.956 1.350 18.036", "Nb 1.906 2.695 20.018"]}}, "run_times": ["r²SCAN+rVV10 relaxation of a bulk metal in the DFT code, 2 runs (1 to 2 atoms): 10 to 12 s each on 8 vCPUs (AMD EPYC).", "r²SCAN+rVV10 relaxation of a clean slab (8 atoms): 112 s on 16 vCPUs (AMD EPYC).", "r²SCAN+rVV10 relaxation of whole layers, with the search for lower states, in the DFT code, 9 runs (9 to 11 atoms): 279 to 958 s each on 8 vCPUs (AMD EPYC).", "r²SCAN+rVV10 relaxation of whole layers from a shifted start, with no symmetry, in the DFT code, 4 runs (9 to 11 atoms): 104 to 366 s each on 8 vCPUs (AMD EPYC, Intel Xeon).", "PBEsol relaxation of a bulk metal in the DFT code, 2 runs (1 to 2 atoms): 8 s each on 8 vCPUs (AMD EPYC).", "PBEsol relaxation of a clean slab (8 atoms): 14 s on 16 vCPUs (AMD EPYC).", "PBEsol relaxation of whole layers, with the search for lower states, in the DFT code, 4 runs (9 to 11 atoms): 98 to 230 s each on 8 vCPUs (AMD EPYC).", "PBEsol relaxation of whole layers from a shifted start, with no symmetry, in the DFT code, 4 runs (9 to 11 atoms): 33 to 245 s each on 8 vCPUs (AMD EPYC).", "rev-vdW-DF2 relaxation of a bulk metal in the DFT code, 2 runs (1 to 2 atoms): 9 s each on 8 vCPUs (AMD EPYC).", "rev-vdW-DF2 relaxation of a clean slab (8 atoms): 19 s on 16 vCPUs (AMD EPYC).", "rev-vdW-DF2 relaxation of whole layers, with the search for lower states, in the DFT code, 4 runs (9 to 11 atoms): 93 to 238 s each on 8 vCPUs (AMD EPYC).", "rev-vdW-DF2 relaxation of whole layers from a shifted start, with no symmetry, in the DFT code, 4 runs (9 to 11 atoms): 40 to 122 s each on 8 vCPUs (AMD EPYC).", "RPBE relaxation of a bulk metal in the DFT code, 2 runs (1 to 2 atoms): 8 s each on 8 vCPUs (AMD EPYC).", "RPBE relaxation of a clean slab (8 atoms): 16 s on 16 vCPUs (AMD EPYC).", "RPBE relaxation of whole layers, with the search for lower states, in the DFT code, 4 runs (9 to 11 atoms): 103 to 358 s each on 8 vCPUs (AMD EPYC).", "RPBE relaxation of whole layers from a shifted start, with no symmetry, in the DFT code, 4 runs (9 to 11 atoms): 40 to 160 s each on 8 vCPUs (AMD EPYC).", "r²SCAN+rVV10 single point of a clean slab, with the search for lower states, in the DFT code (8 atoms): 85 s on 16 vCPUs (AMD EPYC).", "r²SCAN+rVV10 states of a free atom in the DFT code (1 atoms): 40 s on 8 vCPUs (AMD EPYC).", "PBEsol single point of a clean slab, with the search for lower states, in the DFT code (8 atoms): 44 s on 16 vCPUs (AMD EPYC).", "PBEsol states of a free atom in the DFT code (1 atoms): 14 s on 8 vCPUs (AMD EPYC).", "rev-vdW-DF2 single point of a clean slab, with the search for lower states, in the DFT code (8 atoms): 45 s on 16 vCPUs (AMD EPYC).", "rev-vdW-DF2 states of a free atom in the DFT code (1 atoms): 24 s on 8 vCPUs (AMD EPYC).", "RPBE single point of a clean slab, with the search for lower states, in the DFT code (8 atoms): 42 s on 16 vCPUs (AMD EPYC).", "RPBE states of a free atom in the DFT code (1 atoms): 16 s on 8 vCPUs (AMD EPYC)."]}